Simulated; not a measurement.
{"property": "cleavage", "host": "AlN", "host_structure": "wurtzite", "plane": "(1 0 -1 4)", "series": ["The cleavage of wurtzite AlN", "The cleavage of wurtzite crystals on (1 0 -1 4)"], "definition": "The work of separation is the energy to part the crystal at a cut, per unit area, and so is the sum of the two new faces' energies. The rigid one moves the two sides apart with no atom relaxed, and the traction is its slope with the opening. The cut is the one with the lowest relaxed work that was found in the plane's own cell, and the lowest work also counts any wider cell that was searched. Griffith's toughness is the stress intensity at which a sharp mode-I crack on this plane releases the lowest work, by anisotropic elasticity in plane strain. It is given as a range over the directions of the crack's front. It leaves out lattice trapping and plastic flow, so a ductile metal's real toughness is far higher. The z axis is the plane's normal, so a slab's upper face is (1 0 -1 4).", "method": "r²SCAN in VASP 6.6.1 (a patched build), on 64 atoms that are 18.1 Å thick, in a cell of 3.10 × 11.85 Å, with about 12.5 Å of vacuum once they're apart. The learned potential PET-MAD ranked 21 cuts of the plane's own cell, and searched the lowest for other forms, in 210 relaxations from shakes and bursts of heat. No wider cell was searched. r²SCAN then relaxed the starts that are listed, and every value and structure here is DFT's. No atom was added or removed, and a reconstruction of a longer period would be missed. Forms in which N or O pairs as in a molecule were left out, where there was any other. Proposed forms in which a layer peels off were left out, since in a metastable crystal they begin another phase. So were clean faces on which the search's heat or hard shakes had put an atom on another element's site, or sunk one metal below another, which takes diffusion. The slab's middle, with 16 of its atoms, was held as in the crystal. The rest was relaxed on 12 k-points, and the energy is on 36 k-points, with Gaussian smearing of 0.1 eV and, where its faces differ, a dipole correction. A relaxation had that only if the slab has a gap and its two vacuum levels differ by over 1 eV. The closed cell has the same points in the plane, and its cut was opened by lengthening its third vector, with fewer points along that as it opens. All values are from plane waves to 600 eV and the PAW datasets Al and N_GW_new. Stresses were corrected for the basis's Pulay stress. Moments, parallel on each face, were tried on the atoms that lose bonds, in the rigid cut and in any low slab with a gap under 0.6 eV. A magnetic state is given if it's over 4 meV lower, so where moments are just setting in, a traction can be too high by a few per cent of the peak. PBEsol and r²SCAN+rVV10 repeated the key energies, and the traction at r²SCAN's peak, as single points on its structures, strained to their own lattices, but for r²SCAN+rVV10, which is on r²SCAN's. HSE06 repeated the relaxed work on the unstrained structures and 6 k-points, with r²SCAN's change to the finer mesh added. The other functionals had the starting moments of r²SCAN's magnetic states, and tried no others. Bader's charges are from critic2. Neighbours are listed out to 2.30 Å, or to 1.22 times the nearest one's distance if that is more, and gaps are those on the k-mesh. There is no spin–orbit coupling, zero-point motion or temperature.", "known_errors": "On the cases calculated so far, the main method missed its check against published measurements, most of them taken from abstracts or at second hand: Griffith's toughness was off by 31% (0.18 MPa√m) at the median of 37 measured planes of brittle crystals, and too low in 25, and the order was right in 92% of the pairs whose measurements differ by over 30%. The plane of lowest toughness was one that is seen to cleave most readily in 36 of 47 crystals. In a sample of planes, a finer k-mesh or a thicker slab moved the work by under 1%, but by 3% where a face reconstructs deeply. Single points in a second code, our DFT code, on the same structures gave most works within 2%, and all within about 4%. With dispersion a slab still attracts its images: twice the vacuum raised such functionals' works by up to 0.013 J/m², which is 3% of a layered crystal's. A harder search of the wider cells was then added wherever a wider form competes, except in metallic elements, but such a plane may have a still lower one. The traction is that of the cut of the lowest rigid work, and on the learned potential another cut's peak is over 10% lower in 4% of planes.", "doubts": ["Some of these results are doubtful; see the notes after them."], "rigid_work_of_separation_J_per_m2": {"r2SCAN": 8.07, "PBEsol": 7.68, "r2SCAN+rVV10": 8.44}, "relaxed_work_of_separation_J_per_m2": {"r2SCAN": 6.1, "PBEsol": 5.8, "r2SCAN+rVV10": 6.51, "HSE06": 5.95}, "agreement_on_the_lowest_work": "The methods span 0.71 J/m², or 12% of their mean size.", "peak_traction_GPa": {"r2SCAN": 53.1, "PBEsol": 49.8, "r2SCAN+rVV10": 53.8}, "agreement_on_the_traction": "The methods span 4 GPa, or 8% of their mean size.", "opening_at_the_peak_r2SCAN_ang": 0.6, "Griffith_toughness_r2SCAN_MPa_sqrt_m": [1.44, 1.46], "stiffness_along_the_normal_r2SCAN_GPa": 378, "cut": {"bonds_broken_in_the_cell": "3 Al–N of 1.89 Å, 3 Al–N of 1.90 Å", "outermost_atoms": "1 Al on both faces", "gap_between_its_atomic_planes_ang": 0.38, "bonds_broken_per_nm2": 16.3, "rigid_work_per_broken_bond_r2SCAN_eV": 3.09}, "perfect_crystal_r2SCAN": {"space_group": "P6_3mc (186)", "conventional_cell_to_which_the_indices_refer": {"a_ang": 3.105, "c_ang": 4.975, "gamma": 120.0}, "gap_eV": 4.93, "atoms": [{"element": "Al", "neighbours_ang": "3 N at 1.887, 1 N at 1.899", "bader_charge_e": 2.41}, {"element": "N", "neighbours_ang": "3 Al at 1.887, 1 Al at 1.899", "bader_charge_e": -2.41}]}, "rigid_opening_r2SCAN": {"columns": ["opening_ang", "energy_J_per_m2", "traction_GPa", "gap_eV", "largest_moment_muB"], "rows": ["0 | 0.0 | 0.01 | 4.93 | –", "0.15 | 0.222 | 27.3 | 4.85 | –", "0.3 | 0.76 | 42.9 | 4.32 | –", "0.45 | 1.468 | 50.6 | 3.64 | –", "0.6 | 2.251 | 53.1 | 2.94 | –", "0.8 | 3.302 | 51.3 | 2.06 | –", "1.05 | 4.506 | 44.6 | 1.09 | –", "1.4 | 5.861 | 32.4 | 0.09 | –", "1.9 | 6.978 | 15.5 | 0.35 | 0.37", "2.6 | 7.674 | 5.88 | 0.06 | 0.48", "3.6 | 7.964 | 1.27 | 0.0 | 0.56", "apart | 8.069 | – | 0.0 | 0.57"]}, "starts_on_the_coarser_mesh_r2SCAN": [{"start": "the rigid cut", "cut": {"bonds_broken_in_the_cell": "3 Al–N of 1.89 Å, 3 Al–N of 1.90 Å", "outermost_atoms": "1 N on both faces", "gap_between_its_atomic_planes_ang": 0.38}, "work_J_per_m2": 6.91}, {"start": "the rigid cut", "work_J_per_m2": 6.94}, {"start": "the rigid cut", "cut": {"bonds_broken_in_the_cell": "2 Al–N of 1.89 Å, 4 Al–N of 1.90 Å", "outermost_atoms": "1 Al on the upper face and 1 N on the lower", "gap_between_its_atomic_planes_ang": 0.22}, "work_J_per_m2": 7.28}, {"start": "the potential's lowest", "cut": {"bonds_broken_in_the_cell": "3 Al–N of 1.89 Å, 3 Al–N of 1.90 Å", "outermost_atoms": "1 N on both faces", "gap_between_its_atomic_planes_ang": 0.38}, "work_J_per_m2": 6.17}, {"start": "the potential's lowest", "work_J_per_m2": 6.11}, {"start": "a trial of moments", "cut": {"bonds_broken_in_the_cell": "3 Al–N of 1.89 Å, 3 Al–N of 1.90 Å", "outermost_atoms": "1 N on both faces", "gap_between_its_atomic_planes_ang": 0.38}, "work_J_per_m2": 6.87}, {"start": "a trial of moments", "work_J_per_m2": 6.89}, {"start": "a trial of moments", "cut": {"bonds_broken_in_the_cell": "2 Al–N of 1.89 Å, 4 Al–N of 1.90 Å", "outermost_atoms": "1 Al on the upper face and 1 N on the lower", "gap_between_its_atomic_planes_ang": 0.22}, "work_J_per_m2": 7.22}, {"start": "a trial of moments", "cut": {"bonds_broken_in_the_cell": "3 Al–N of 1.89 Å, 3 Al–N of 1.90 Å", "outermost_atoms": "1 N on both faces", "gap_between_its_atomic_planes_ang": 0.38}, "work_J_per_m2": 6.16}, {"start": "a trial of moments", "work_J_per_m2": 6.1, "ended": "as the one given"}, {"start": "a trial of moments on every atom", "work_J_per_m2": 6.1}, {"start": "a shake of the best", "work_J_per_m2": 6.1}], "relaxed_slab_r2SCAN": {"slab_gap_eV": 0.0, "work_function_eV": {"upper_face": 3.73, "lower_face": 3.88}, "moment_muB_per_cell": 0.39, "outermost_atoms_of_the_upper_face": [{"element": "N", "depth_ang": 0.0, "moved_outwards_ang": -0.01, "moved_sideways_ang": 0.07, "neighbours_ang": "2 Al at 1.744, 1 Al at 1.875", "bader_charge_e": -2.35, "moment_muB": 0.0}, {"element": "Al", "depth_ang": 0.14, "moved_outwards_ang": -0.31, "moved_sideways_ang": 0.21, "neighbours_ang": "2 N at 1.744, 1 N at 1.885", "bader_charge_e": 2.37, "moment_muB": 0.0}, {"element": "N", "depth_ang": 0.37, "moved_outwards_ang": 0.0, "moved_sideways_ang": 0.05, "neighbours_ang": "2 Al at 1.812, 1 Al at 1.841", "bader_charge_e": -2.34, "moment_muB": 0.0}, {"element": "Al", "depth_ang": 0.42, "moved_outwards_ang": 0.16, "moved_sideways_ang": 1.79, "neighbours_ang": "1 N at 1.795, 2 N at 1.812", "bader_charge_e": 2.34, "moment_muB": 0.0}, {"element": "N", "depth_ang": 1.09, "moved_outwards_ang": 0.03, "moved_sideways_ang": 0.04, "neighbours_ang": "2 Al at 1.816, 1 Al at 1.885, 1 Al at 2.027", "bader_charge_e": -2.43, "moment_muB": 0.0}], "outermost_atoms_of_the_lower_face": [{"element": "N", "depth_ang": 0.0, "moved_outwards_ang": 0.34, "moved_sideways_ang": 1.7, "neighbours_ang": "2 Al at 1.789, 1 Al at 1.840", "bader_charge_e": -2.37, "moment_muB": 0.0}, {"element": "Al", "depth_ang": 0.33, "moved_outwards_ang": -0.21, "moved_sideways_ang": 0.37, "neighbours_ang": "2 N at 1.789, 1 N at 1.862", "bader_charge_e": 2.34, "moment_muB": 0.01}, {"element": "N", "depth_ang": 0.75, "moved_outwards_ang": -0.03, "moved_sideways_ang": 0.03, "neighbours_ang": "2 Al at 1.782, 1 Al at 1.854", "bader_charge_e": -2.35, "moment_muB": 0.0}, {"element": "Al", "depth_ang": 1.05, "moved_outwards_ang": -0.18, "moved_sideways_ang": 0.22, "neighbours_ang": "2 N at 1.782, 1 N at 1.851", "bader_charge_e": 2.35, "moment_muB": 0.0}, {"element": "Al", "depth_ang": 1.3, "moved_outwards_ang": -0.05, "moved_sideways_ang": 0.05, "neighbours_ang": "1 N at 1.774, 1 N at 1.840, 1 N at 1.908", "bader_charge_e": 2.23, "moment_muB": 0.03}], "structure": {"cell_ang": [[3.105, 0.0, 0.0], [0.0, 11.851, 0.0], [0.0, 0.0, 30.2]], "atoms_ang": ["Al -3.105 -3.929 6.457", "N -4.658 -3.101 6.131", "N -4.658 -7.557 6.876", "Al 0.000 3.474 7.181", "Al -1.553 -1.799 7.431", "N -1.553 -0.038 7.641", "N -3.105 -5.068 7.930", "Al 1.552 5.706 8.077", "Al 0.000 0.536 8.442", "N 0.000 2.425 8.706", "N -1.553 -2.666 9.130", "Al 3.104 8.127 9.307", "Al 1.552 3.006 9.620", "N 1.552 4.909 9.832", "N 0.000 -0.200 10.246", "Al 4.657 10.619 10.389", "Al 3.104 5.453 10.764", "N 3.104 7.326 10.995", "N 1.552 2.240 11.353", "Al 6.209 13.018 11.513", "Al 4.657 7.913 11.905", "N 4.657 9.780 12.111", "N 3.104 4.669 12.489", "Al 7.762 15.458 12.646", "Al 6.209 10.349 13.023", "N 6.209 12.223 13.242", "N 4.657 7.111 13.618", "Al 9.314 17.901 13.776", "Al 7.762 12.789 14.152", "N 7.762 14.664 14.370", "N 6.209 9.552 14.747", "Al 10.867 20.342 14.905", "Al 9.314 15.230 15.281", "N 9.314 17.104 15.499", "N 7.762 11.992 15.876", "Al 12.419 22.782 16.034", "Al 10.867 17.670 16.410", "N 10.867 19.545 16.628", "N 9.314 14.433 17.005", "Al 13.971 25.223 17.163", "Al 12.419 20.106 17.550", "N 12.419 21.983 17.737", "N 10.867 16.861 18.173", "Al 15.524 27.660 18.293", "Al 13.971 22.528 18.657", "N 13.971 24.422 18.856", "N 12.419 19.309 19.263", "Al 17.076 30.128 19.479", "Al 15.524 24.934 19.746", "N 15.524 26.824 20.066", "N 13.971 21.780 20.353", "Al 18.629 32.545 20.578", "Al 17.076 27.509 20.873", "N 17.076 29.315 21.211", "N 15.524 24.166 21.481", "Al 20.181 34.930 21.737", "Al 18.629 30.001 22.181", "N 18.629 31.785 22.251", "N 17.076 26.591 22.680", "Al 21.734 37.531 22.440", "Al 21.734 33.208 23.345", "N 20.181 34.141 23.400", "N 18.629 29.001 23.767", "Al 23.286 40.070 23.631"]}}, "notes_on_the_results": {"doubts": ["From either of two starts, a single point for PBEsol's value kept under half the moments of the state that it repeats, so it may be another magnetic state's.", "Even in the plane's own cell, the clean faces are a reconstruction that the search found, and which may need heat to form. Relaxed as they were cut, their work without spin is 0.80 J/m², or 13%, higher.", "The cut's two faces differ, and charge or a field can pass between them through so thin a slab. The work may then depend on its thickness. The rigid cut has no gap, as is usual for a polar cut, whose work may be much lower with a stepped cut in a larger cell than was searched."]}, "run_times": ["r²SCAN relaxation of the crystal, in VASP (4 atoms): 196 s on 16 vCPUs (AMD EPYC).", "a search of cuts and their faces on the learned potential PET-MAD (64 atoms): 1,134 s on 16 vCPUs (AMD EPYC).", "r²SCAN relaxation of a slab, in VASP, 11 runs (64 atoms): 1,409 to 9,587 s each on 32 vCPUs (AMD EPYC, Intel Xeon).", "r²SCAN trial of moments, in VASP (64 atoms): 3,289 s on 32 vCPUs (Intel Xeon).", "r²SCAN relaxation of a slab, from a shake, in VASP (64 atoms): 4,655 s on 32 vCPUs (AMD EPYC).", "r²SCAN single point of a slab, in VASP, 8 runs (64 atoms): 896 to 4,355 s each on 32 vCPUs (AMD EPYC, Intel Xeon).", "r²SCAN single point of the closed cell, in VASP, 2 runs (64 atoms): 139 to 654 s each on 32 vCPUs (AMD EPYC).", "r²SCAN single point of a partly opened cut, in VASP, 10 runs (64 atoms): 608 to 2,428 s each on 32 vCPUs (AMD EPYC, Intel Xeon).", "PBEsol relaxation of the crystal, in VASP (4 atoms): 38 s on 16 vCPUs (AMD EPYC).", "PBEsol single point of the closed cell, in VASP (64 atoms): 289 s on 32 vCPUs (Intel Xeon).", "PBEsol single point of a slab, in VASP, 3 runs (64 atoms): 2,042 to 2,727 s each on 32 vCPUs (AMD EPYC, Intel Xeon).", "PBEsol single point of a partly opened cut, in VASP (64 atoms): 648 s on 32 vCPUs (AMD EPYC).", "r²SCAN+rVV10 single point of the closed cell, in VASP (64 atoms): 489 s on 32 vCPUs (AMD EPYC).", "r²SCAN+rVV10 single point of a slab, in VASP, 3 runs (64 atoms): 3,113 to 4,836 s each on 32 vCPUs (Intel Xeon).", "r²SCAN+rVV10 single point of a partly opened cut, in VASP (64 atoms): 900 s on 32 vCPUs (AMD EPYC).", "HSE06 single point of the closed cell, in VASP (64 atoms): 2,141 s on 32 vCPUs (AMD EPYC).", "HSE06 single point of a slab, in VASP (64 atoms): 4,645 s on 32 vCPUs (AMD EPYC).", "r²SCAN phonons and stiffness of the unstrained crystal, in VASP (32 atoms): 849 s on 32 vCPUs (AMD EPYC)."]}